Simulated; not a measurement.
{"material": "P6₃/mmc MoSe₂(0001) on P-43m Cu₃TaTe₄(110)", "family": "junctions of semiconductors and insulators", "design": {"substrate": "Cu3TaTe4", "film": "MoSe2", "fit": 1}, "method": "One abrupt interface between two stoichiometric slabs in vacuum, at 0 K, with the film strained to the substrate. Indices are on the axes of each space group's standard setting. Each crystal was relaxed beforehand in r²SCAN+rVV10 in VASP. The learned potential PET-MAD ranked its faces and endings, and with D3 chose the arrangement, and but for magnetic metals and some other magnets set the film's thinning and inner displacements and each slab's far face, which DFT holds as they are. r²SCAN+rVV10 in our DFT code (PAW, 480 eV, dipole correction) relaxed up to 6 Å on each side of the interface, and the same atoms of each slab alone, for up to three pairs of endings. The values are those of the pair with the highest work of separation less the cost of its two cuts, which is the potential's less what the bare slabs gain in DFT. Band edges are those of the unstrained bulk crystals in HSE06, plus any spin–orbit shift from r²SCAN in VASP, lined up by the atoms' potentials in each slab's middle, and followed to the interface along any field there.", "check_against_measurements": {"summary": "The valence offsets were compared with published measurements on 103 pairs, whatever face was measured, and the conduction offsets on 40, many of them derived from measured gaps. They were 0.91 and 0.93 eV off (root mean square). Half of the valence offsets were within 0.38 eV, but 19 missed by over 1 eV, and the worst by 3.9 eV. Sorted afterwards, those with a face that is said to be made neutral by a partly filled plane, or with a warning of a field, did no better than predicting no change, and those with a gap of over 6 eV were about 1.2 eV off. The work and the dipole are unchecked. About a fifth of the library was added after this comparison: most of its magnets, ordered alloys and semimetals, every crystal of over 24 atoms, and those with Pr, Nd or a noble gas.", "properties": {"valence offset": {"bar": "missed, with a mean error in a change of 0.92 eV, against a bar of 0.35 and 1.76 for predicting no change", "least_change_taken_as_resolved": "0.95 eV"}, "conduction offset": {"bar": "missed, with a mean error in a change of 0.70 eV, against a bar of 0.35 and 1.42 for predicting no change", "least_change_taken_as_resolved": "0.95 eV"}}}, "warnings": ["Nothing tests how far the two crystals would react in time, or whether this interface could be grown. Other faces, endings or oxygen contents can give very different values."], "caution": "Some of these results are doubtful; see the notes after them.", "substrate": {"formula": "Cu3TaTe4", "space_group": "P-43m", "lattice_lengths_A": [5.907, 5.907, 5.907], "face": "(110)", "cells_in_the_ending": 1, "outer_planes_before_relaxing": "CuTe, CuTaTe₂ at 2.2 Å (the cut goes through a plane of Cu₂Te₂, and leaves it partly filled, with CuTe)", "on_the_relaxed_bare_face": "each element's outermost atom lies at a depth of 0.0 Å for Te, 0.5 Å for Cu and 2.2 Å for Ta", "hse06_gap_eV": 1.63, "r2scan_rvv10_gap_without_spin_orbit_coupling_eV": 1.26, "spin_orbit_coupling_included": true, "bare_ionisation_energy_eV": 4.85, "bare_electron_affinity_eV": 3.21}, "film": {"formula": "MoSe2", "space_group": "P6_3/mmc", "lattice_lengths_A": [3.31, 3.31, 13.126], "face": "(0001)", "cells_in_the_ending": 1, "outer_planes_before_relaxing": "Se, Mo at 1.7 Å", "on_the_relaxed_bare_face": "each element's outermost atom lies at a depth of 0.0 Å for Se and 1.6 Å for Mo", "note": "The lattice lengths are the unstrained crystal's, and the bare levels the strained film's.", "hse06_gap_eV": 1.4, "r2scan_rvv10_gap_without_spin_orbit_coupling_eV": 1.0, "spin_orbit_coupling_included": true, "bare_ionisation_energy_eV": 5.48, "bare_electron_affinity_eV": 4.08}, "fit": "10 cells of MoSe₂(0001) on 2 of Cu₃TaTe₄(110), with [1-100] along [001], in 98.7 Å² and 216 atoms; the film is strained by +3.0% and +1.0% in the plane and −0.7% along its normal", "values": {"valence_offset_eV": -0.83, "conduction_offset_eV": -1.06, "work_of_separation_J_per_m2": 0.3, "shortest_distance_across_A": 2.39, "interface_dipole_eV": -0.19, "alignment": "staggered (type II), with the lower conduction edge in MoSe₂ and the higher valence edge in Cu₃TaTe₄"}, "standard_errors": {}, "definitions": {"valence_offset_eV": "The film's valence edge less the substrate's.", "conduction_offset_eV": "The film's conduction edge less the substrate's.", "work_of_separation_J_per_m2": "The energy to part the interface into two relaxed slabs, with the film still strained.", "shortest_distance_across_A": "The shortest distance between an atom of the substrate and one of the film.", "interface_dipole_eV": "How far joining raises the film's levels against the substrate's, from where a common vacuum level puts them."}, "search": ["the learned potential PET-MAD, with D3's dispersion, relaxed 32 placings, and has a work of separation of 0.36 J/m² for this one", "Cu₃TaTe₄ ends, before relaxing and in one cell of its face, in CuTe, CuTaTe₂ at 2.2 Å (the cut goes through a plane of Cu₂Te₂, and leaves it partly filled, with CuTe)", "MoSe₂ ends, before relaxing and in one cell of its face, in Se, Mo at 1.7 Å"], "other_endings": [], "bonding": "shortest distance across 2.39 Å (Se–Cu, the film's atom first); contacts within 1.17 times their covalent radii and 0.7 Å of both atoms' shortest: Se–Cu 2.0 per nm² at 2.39–2.50 Å", "structure": {"cell_A": [[5.907, 0.0, 0.0], [0.0, 16.708, 0.0], [0.0, 0.0, 64.0]], "symbols": "Te Cu Cu Ta Te Te Te Cu Cu Te Cu Ta Te Te Te Cu Cu Te Cu Ta Te Te Te Cu Cu Te Cu Ta Te Te Te Cu Cu Te Cu Ta Te Te Te Cu Cu Te Cu Ta Te Te Cu Te Te Cu Cu Ta Te Te Te Cu Cu Te Cu Ta Te Te Te Cu Cu Te Cu Ta Te Te Te Cu Cu Te Cu Ta Te Te Te Cu Cu Te Cu Ta Te Te Te Cu Cu Te Cu Ta Te Te Cu Te Se Mo Se Se Mo Se Se Mo Se Se Mo Se Se Mo Se Se Mo Se Se Mo Se Se Mo Se Se Mo Se Se Mo Se Se Mo Se Se Mo Se Se Mo Se Se Mo Se Se Mo Se Se Mo Se Se Mo Se Se Mo Se Se Mo Se Se Mo Se Se Mo Se Se Mo Se Se Mo Se Se Mo Se Se Mo Se Se Mo Se Se Mo Se Se Mo Se Se Mo Se Se Mo Se Se Mo Se Se Mo Se Se Mo Se Se Mo Se Se Mo Se Se Mo Se Se Mo Se Se Mo Se Se Mo Se Se Mo Se", "substrate_atoms": 96, "positions_from_the_learned_potential_A": [[4.51, 0.06, 6.73], [3.14, 2.04, 7.26], [0.01, 16.7, 8.92], [2.96, 16.69, 8.92], [1.38, 2.21, 9.01], [1.46, 6.2, 8.86], [4.48, 4.18, 10.95], [2.92, 6.25, 11.0], [2.98, 2.08, 11.04], [4.49, 16.69, 11.1], [0.0, 4.18, 13.11], [2.95, 4.18, 13.11], [1.42, 6.34, 13.11], [1.42, 2.01, 13.11], [4.48, 0.0, 15.12], [2.95, 2.09, 15.2], [2.95, 6.27, 15.2], [4.48, 4.18, 15.27], [0.0, 0.0, 17.29], [2.95, 0.0, 17.29], [1.42, 2.16, 17.29], [1.42, 6.19, 17.29], [4.48, 4.18, 19.3], [2.95, 6.27, 19.38], [2.95, 2.09, 19.38], [4.48, 0.0, 19.45], [0.0, 4.18, 21.46], [2.95, 4.18, 21.46], [1.42, 6.34, 21.46], [1.42, 2.01, 21.46], [4.48, 0.0, 23.48], [2.95, 2.09, 23.55], [2.95, 6.27, 23.55], [4.48, 4.18, 23.63], [0.0, 0.0, 25.64], [2.95, 0.0, 25.64], [1.42, 2.16, 25.64], [1.42, 6.19, 25.64], [4.48, 4.27, 27.55], [2.9, 6.33, 27.79], [2.99, 2.14, 27.69], [4.47, 0.02, 27.81], [0.11, 4.26, 29.63], [3.0, 4.2, 29.76], [1.53, 6.43, 30.04], [1.48, 2.07, 29.77], [3.03, 5.89, 32.07], [4.65, 3.95, 31.76], [4.51, 8.41, 6.73], [3.14, 10.39, 7.26], [0.01, 8.35, 8.92], [2.96, 8.34, 8.92], [1.38, 10.57, 9.01], [1.46, 14.55, 8.86], [4.48, 12.53, 10.95], [2.92, 14.61, 11.0], [2.98, 10.43, 11.04], [4.49, 8.33, 11.1], [0.0, 12.53, 13.11], [2.95, 12.53, 13.11], [1.42, 14.69, 13.11], [1.42, 10.37, 13.11], [4.48, 8.35, 15.12], [2.95, 10.44, 15.2], [2.95, 14.62, 15.2], [4.48, 12.53, 15.27], [0.0, 8.35, 17.29], [2.95, 8.35, 17.29], [1.42, 10.52, 17.29], [1.42, 14.54, 17.29], [4.48, 12.53, 19.3], [2.95, 14.62, 19.38], [2.95, 10.44, 19.38], [4.48, 8.35, 19.45], [0.0, 12.53, 21.46], [2.95, 12.53, 21.46], [1.42, 14.69, 21.46], [1.42, 10.37, 21.46], [4.48, 8.35, 23.48], [2.95, 10.44, 23.55], [2.95, 14.62, 23.55], [4.48, 12.53, 23.63], [0.0, 8.35, 25.64], [2.95, 8.35, 25.64], [1.42, 10.52, 25.64], [1.42, 14.54, 25.64], [4.5, 12.65, 27.52], [2.88, 14.68, 27.83], [3.06, 10.48, 27.59], [4.5, 8.37, 27.8], [0.07, 12.51, 29.65], [2.97, 12.38, 29.67], [1.56, 14.61, 30.17], [1.4, 10.3, 29.54], [2.94, 13.58, 32.1], [4.55, 11.69, 31.62], [2.13, 8.5, 57.27], [3.12, 6.83, 55.63], [2.13, 8.5, 54.01], [3.13, 6.83, 50.76], [2.14, 8.5, 49.12], [3.13, 6.83, 47.48], [2.14, 8.5, 44.24], [3.13, 6.83, 42.6], [2.14, 8.5, 40.97], [3.16, 6.86, 37.71], [2.15, 8.49, 36.05], [3.14, 6.77, 34.41], [2.13, 11.84, 57.27], [3.12, 10.17, 55.63], [2.13, 11.84, 54.01], [3.13, 10.17, 50.76], [2.14, 11.84, 49.12], [3.13, 10.17, 47.48], [2.14, 11.84, 44.24], [3.13, 10.17, 42.6], [2.14, 11.84, 40.97], [3.15, 10.15, 37.69], [2.17, 11.84, 36.09], [3.14, 10.17, 34.44], [5.09, 10.17, 57.27], [0.17, 8.5, 55.63], [5.08, 10.17, 54.01], [0.18, 8.5, 50.76], [5.1, 10.17, 49.12], [0.18, 8.5, 47.48], [5.09, 10.17, 44.24], [0.18, 8.5, 42.6], [5.09, 10.17, 40.97], [0.2, 8.5, 37.68], [5.11, 10.17, 36.07], [0.19, 8.5, 34.42], [2.13, 15.19, 57.27], [3.12, 13.51, 55.63], [2.13, 15.18, 54.01], [3.13, 13.51, 50.76], [2.14, 15.18, 49.12], [3.13, 13.51, 47.48], [2.14, 15.18, 44.24], [3.13, 13.51, 42.6], [2.14, 15.18, 40.97], [3.15, 13.51, 37.73], [2.14, 15.21, 36.14], [3.13, 13.57, 34.49], [5.09, 13.52, 57.27], [0.17, 11.84, 55.63], [5.08, 13.51, 54.01], [0.18, 11.84, 50.76], [5.1, 13.51, 49.12], [0.18, 11.84, 47.48], [5.09, 13.51, 44.24], [0.18, 11.84, 42.6], [5.09, 13.51, 40.97], [0.2, 11.83, 37.71], [5.12, 13.53, 36.1], [0.23, 11.86, 34.49], [2.13, 1.82, 57.27], [3.12, 0.15, 55.63], [2.13, 1.82, 54.01], [3.13, 0.15, 50.76], [2.14, 1.82, 49.12], [3.13, 0.15, 47.48], [2.14, 1.82, 44.24], [3.13, 0.15, 42.6], [2.14, 1.82, 40.97], [3.14, 0.13, 37.79], [2.14, 1.8, 36.19], [3.13, 0.17, 34.52], [5.09, 0.15, 57.27], [0.17, 15.19, 55.63], [5.08, 0.15, 54.01], [0.18, 15.18, 50.76], [5.1, 0.15, 49.12], [0.18, 15.18, 47.48], [5.09, 0.15, 44.24], [0.18, 15.18, 42.6], [5.09, 0.15, 40.97], [0.18, 15.17, 37.76], [5.1, 0.15, 36.15], [0.19, 15.22, 34.49], [2.13, 5.16, 57.27], [3.12, 3.49, 55.63], [2.13, 5.16, 54.01], [3.13, 3.49, 50.76], [2.14, 5.16, 49.12], [3.13, 3.49, 47.48], [2.14, 5.16, 44.24], [3.13, 3.49, 42.6], [2.14, 5.16, 40.97], [3.14, 3.5, 37.79], [2.16, 5.15, 36.14], [3.12, 3.44, 34.57], [5.09, 3.49, 57.27], [0.17, 1.82, 55.63], [5.08, 3.49, 54.01], [0.18, 1.82, 50.76], [5.1, 3.49, 49.12], [0.18, 1.82, 47.48], [5.09, 3.49, 44.24], [0.18, 1.82, 42.6], [5.09, 3.49, 40.97], [0.17, 1.82, 37.8], [5.11, 3.48, 36.16], [0.19, 1.82, 34.53], [5.09, 6.83, 57.27], [0.17, 5.16, 55.63], [5.08, 6.83, 54.01], [0.18, 5.16, 50.76], [5.1, 6.83, 49.12], [0.18, 5.16, 47.48], [5.09, 6.83, 44.24], [0.18, 5.16, 42.6], [5.09, 6.83, 40.97], [0.19, 5.19, 37.75], [5.12, 6.83, 36.07], [0.22, 5.13, 34.52]], "relaxed_positions_A": [[4.51, 0.06, 6.73], [3.14, 2.04, 7.26], [0.01, 16.7, 8.92], [2.96, 16.69, 8.92], [1.38, 2.21, 9.01], [1.46, 6.2, 8.86], [4.48, 4.18, 10.95], [2.92, 6.25, 11.0], [2.98, 2.08, 11.04], [4.49, 16.69, 11.1], [0.0, 4.18, 13.11], [2.95, 4.18, 13.11], [1.42, 6.34, 13.11], [1.42, 2.01, 13.11], [4.48, 0.0, 15.12], [2.95, 2.09, 15.2], [2.95, 6.27, 15.2], [4.48, 4.18, 15.27], [0.0, 0.0, 17.29], [2.95, 0.0, 17.29], [1.42, 2.16, 17.29], [1.42, 6.19, 17.29], [4.48, 4.18, 19.3], [2.95, 6.27, 19.38], [2.95, 2.09, 19.38], [4.48, 0.0, 19.45], [0.0, 4.18, 21.46], [2.95, 4.18, 21.46], [1.42, 6.34, 21.46], [1.42, 2.01, 21.46], [4.48, 0.0, 23.48], [2.95, 2.09, 23.55], [2.95, 6.27, 23.55], [4.48, 4.18, 23.63], [0.0, 0.0, 25.64], [2.95, 0.0, 25.64], [1.42, 2.16, 25.64], [1.42, 6.19, 25.64], [4.49, 4.24, 27.56], [2.94, 6.31, 27.77], [2.98, 2.13, 27.7], [4.48, 0.01, 27.81], [0.1, 4.25, 29.64], [3.0, 4.19, 29.75], [1.53, 6.42, 30.01], [1.48, 2.06, 29.79], [3.04, 5.92, 32.03], [4.63, 3.96, 31.77], [4.51, 8.41, 6.73], [3.14, 10.39, 7.26], [0.01, 8.35, 8.92], [2.96, 8.34, 8.92], [1.38, 10.57, 9.01], [1.46, 14.55, 8.86], [4.48, 12.53, 10.95], [2.92, 14.61, 11.0], [2.98, 10.43, 11.04], [4.49, 8.33, 11.1], [0.0, 12.53, 13.11], [2.95, 12.53, 13.11], [1.42, 14.69, 13.11], [1.42, 10.37, 13.11], [4.48, 8.35, 15.12], [2.95, 10.44, 15.2], [2.95, 14.62, 15.2], [4.48, 12.53, 15.27], [0.0, 8.35, 17.29], [2.95, 8.35, 17.29], [1.42, 10.52, 17.29], [1.42, 14.54, 17.29], [4.48, 12.53, 19.3], [2.95, 14.62, 19.38], [2.95, 10.44, 19.38], [4.48, 8.35, 19.45], [0.0, 12.53, 21.46], [2.95, 12.53, 21.46], [1.42, 14.69, 21.46], [1.42, 10.37, 21.46], [4.48, 8.35, 23.48], [2.95, 10.44, 23.55], [2.95, 14.62, 23.55], [4.48, 12.53, 23.63], [0.0, 8.35, 25.64], [2.95, 8.35, 25.64], [1.42, 10.52, 25.64], [1.42, 14.54, 25.64], [4.5, 12.61, 27.53], [2.92, 14.65, 27.82], [3.03, 10.46, 27.62], [4.51, 8.36, 27.8], [0.07, 12.49, 29.65], [2.96, 12.38, 29.68], [1.55, 14.61, 30.15], [1.41, 10.29, 29.62], [2.93, 13.61, 32.1], [4.54, 11.73, 31.64], [2.13, 8.5, 57.27], [3.12, 6.83, 55.63], [2.12, 8.5, 54.01], [3.13, 6.83, 50.76], [2.14, 8.5, 49.12], [3.13, 6.83, 47.48], [2.13, 8.5, 44.24], [3.12, 6.83, 42.6], [2.13, 8.5, 40.97], [3.16, 6.85, 37.7], [2.15, 8.49, 36.05], [3.13, 6.76, 34.39], [2.13, 11.84, 57.27], [3.12, 10.17, 55.63], [2.12, 11.84, 54.01], [3.13, 10.17, 50.76], [2.14, 11.84, 49.12], [3.13, 10.17, 47.48], [2.13, 11.84, 44.24], [3.12, 10.17, 42.6], [2.13, 11.84, 40.97], [3.15, 10.15, 37.7], [2.17, 11.83, 36.09], [3.14, 10.17, 34.43], [5.08, 10.17, 57.27], [0.16, 8.5, 55.63], [5.08, 10.17, 54.01], [0.17, 8.5, 50.76], [5.09, 10.17, 49.12], [0.17, 8.5, 47.48], [5.09, 10.17, 44.24], [0.17, 8.5, 42.6], [5.09, 10.17, 40.97], [0.2, 8.5, 37.69], [5.11, 10.17, 36.06], [0.19, 8.5, 34.41], [2.13, 15.19, 57.27], [3.12, 13.51, 55.63], [2.12, 15.18, 54.01], [3.13, 13.51, 50.76], [2.14, 15.18, 49.12], [3.13, 13.51, 47.48], [2.13, 15.18, 44.24], [3.12, 13.51, 42.6], [2.13, 15.18, 40.97], [3.15, 13.5, 37.73], [2.13, 15.21, 36.15], [3.12, 13.58, 34.48], [5.08, 13.51, 57.27], [0.16, 11.84, 55.63], [5.08, 13.51, 54.01], [0.17, 11.84, 50.76], [5.09, 13.51, 49.12], [0.17, 11.84, 47.48], [5.09, 13.51, 44.24], [0.17, 11.84, 42.6], [5.09, 13.51, 40.97], [0.2, 11.82, 37.72], [5.12, 13.52, 36.1], [0.23, 11.87, 34.48], [2.13, 1.82, 57.27], [3.12, 0.15, 55.63], [2.12, 1.82, 54.01], [3.13, 0.14, 50.76], [2.14, 1.82, 49.12], [3.13, 0.15, 47.48], [2.13, 1.82, 44.24], [3.12, 0.15, 42.6], [2.13, 1.82, 40.97], [3.13, 0.13, 37.81], [2.13, 1.8, 36.19], [3.12, 0.16, 34.52], [5.08, 0.15, 57.27], [0.16, 15.18, 55.63], [5.08, 0.15, 54.01], [0.17, 15.18, 50.76], [5.09, 0.15, 49.12], [0.17, 15.18, 47.48], [5.09, 0.15, 44.24], [0.17, 15.18, 42.6], [5.09, 0.15, 40.97], [0.17, 15.17, 37.78], [5.09, 0.14, 36.16], [0.19, 15.22, 34.49], [2.13, 5.16, 57.27], [3.12, 3.49, 55.63], [2.12, 5.16, 54.01], [3.13, 3.49, 50.76], [2.14, 5.16, 49.12], [3.13, 3.49, 47.48], [2.13, 5.16, 44.24], [3.12, 3.49, 42.6], [2.13, 5.16, 40.97], [3.13, 3.5, 37.81], [2.15, 5.15, 36.14], [3.11, 3.43, 34.57], [5.08, 3.49, 57.27], [0.16, 1.82, 55.63], [5.08, 3.49, 54.01], [0.17, 1.82, 50.76], [5.09, 3.49, 49.12], [0.17, 1.82, 47.48], [5.09, 3.49, 44.24], [0.17, 1.82, 42.6], [5.09, 3.49, 40.97], [0.16, 1.81, 37.81], [5.1, 3.48, 36.16], [0.18, 1.81, 34.53], [5.08, 6.83, 57.27], [0.16, 5.16, 55.63], [5.08, 6.83, 54.01], [0.17, 5.16, 50.76], [5.09, 6.83, 49.12], [0.17, 5.16, 47.48], [5.09, 6.83, 44.24], [0.17, 5.16, 42.6], [5.09, 6.83, 40.97], [0.18, 5.19, 37.76], [5.11, 6.83, 36.06], [0.21, 5.12, 34.51]], "largest_force_eV_per_A": 0.045}, "notes_on_the_results": {"warnings": ["Cu₃TaTe₄'s bare levels, and so the dipole, are those of its partly filled plane, and may be far from a real surface's. So may the line-up, where the crystals hardly bond."]}, "run_times": ["structure search with the learned potential PET-MAD and D3 (216 atoms): 170 s on 16 vCPUs (Intel Xeon).", "r²SCAN+rVV10 potentials and edges of a bulk crystal in our DFT code, 2 runs (6 to 8 atoms): 5 to 8 s each on 16 vCPUs (AMD EPYC).", "HSE06 band edges of a bulk crystal in our DFT code, 2 runs (6 to 8 atoms): 9 to 18 s each on 16 vCPUs (AMD EPYC).", "r²SCAN+rVV10 relaxation of a slab in our DFT code (216 atoms): 540 s on 60 vCPUs (Intel Xeon).", "r²SCAN+rVV10 single point of a slab in our DFT code (216 atoms): 319 s on 60 vCPUs (Intel Xeon).", "r²SCAN+rVV10 relaxation of a slab in our DFT code, 2 runs (96 to 120 atoms): 201 to 292 s each on 16 vCPUs (Intel Xeon).", "r²SCAN+rVV10 single point of a slab in our DFT code, 2 runs (96 to 120 atoms): 152 to 254 s each on 16 vCPUs (Intel Xeon)."]}